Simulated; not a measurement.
{"property": "ideal shear strength", "host": "PtAl2", "host_structure": "fluorite-type", "load": "shear on (1 1 1) along [-1 -1 2]", "series": ["Ideal strengths of fluorite-type PtAl2", "The ideal strength of fluorite-type crystals in shear on (1 1 1) along [-1 -1 2]"], "definition": "The crystal's (1 1 1) planes, whose normal is z, are sheared evenly towards [-1 -1 2], which is x, with its atoms and the other five stresses relaxed. The ideal strength is the first peak of the true stress against the engineering strain, along a path that keeps the cell's periodicity and the symmetry that the load leaves. It is an upper bound for a crystal with no defects, and real ones usually fail far below it.", "method": "r²SCAN, PBEsol and RPBE each relaxed the crystal and followed its own path, in VASP 6.6.1 (a patched build), in a cell of 3 atoms with 2,744 k-points and Methfessel–Paxton smearing of 0.2 eV. All values are from plane waves to 600 eV and the PAW datasets Pt_sv_GW and Al. Stresses were corrected for the basis's Pulay stress. An optimiser of ours relaxed whatever the load's symmetry leaves free, until what was left should change the stress by about 1% or 0.02 GPa, though a point, even the peak, can be some 6% high where the crystal is about to give way. The highest point was then nudged, within that symmetry, and relaxed again more tightly. A fall of under 2% or 0.12 GPa isn't counted as a peak. The peak is the highest calculated point, so its strain can be off by half a step, and its stress can be about 2% low. The runs had no spin, and at the highest stress a start from parallel moments found no lower state. r²SCAN's path was tested near its highest stress, and further back if it was unstable there. The test took the phonons by finite displacements (Phonopy), at the 8 wavevectors of a supercell of 24 atoms with 162 k-points, and long waves in every direction from the elastic constants under that stress. It misses instabilities at other wavevectors, and any that has healed by that strain. Wavevectors are in the conventional cell's reciprocal vectors. There is no spin–orbit coupling, zero-point motion or temperature.", "known_errors": "On the cases calculated so far, the main method missed its check against published measurements, most of them taken from abstracts or at second hand: a crystal's lowest limit in shear differed from the stress at an indenter's first pop-in by 38% (1.9 GPa) at the median of 22 crystals, and was the higher in 12, and the order was right in 83% of the pairs whose measurements differ by over 30%. In a sample of cases, a finer k-mesh with less smearing moved most peaks by under 1%, but several metals' by up to 7%. Where a curve pauses, the mesh can also decide whether that pause counts as the first peak, and so change the value severalfold. Single points in a second code, our DFT code, on the same structures gave most peak stresses within 2%, and all over 1 GPa within 6%. A metal's first slope is less certain than its peak. ", "peak_stress_GPa": {"r2SCAN": 2.75, "PBEsol": 2.51, "RPBE": 2.33}, "agreement": "The methods span 0.42 GPa, or 17% of their mean size.", "strain_at_the_peak_percent": {"r2SCAN": 11.8, "PBEsol": 12.2, "RPBE": 12.1}, "how_the_path_ends": {"r2SCAN, PBEsol and RPBE": "The stress passes through a smooth peak."}, "earlier_instability": "In r²SCAN the path becomes unstable at about 9.0% strain and 2.46 GPa, which is 90% of its highest stress, by a soft phonon at q = (0.5, 0.5, -0.5). Beyond that the crystal would leave this path. It may fail there, or turn into a less symmetric form that carries more, which wasn't followed.", "peak_stress_over_modulus_under_this_load_r2SCAN": 0.069, "unstrained_crystal": {"space_group": "Fm-3m (225)", "conventional_cell_to_which_the_indices_refer": {"r2SCAN": {"a_ang": 5.899}, "PBEsol": {"a_ang": 5.896}, "RPBE": {"a_ang": 5.977}}, "modulus_under_this_load_from_the_elastic_constants_r2SCAN_GPa": 40, "the_same_from_a_parabola_through_the_path's_first_three_points_r2SCAN_GPa": 40, "structure_r2SCAN": {"cell_ang": [[1.204, -2.086, 3.406], [1.204, 2.086, 3.406], [-2.408, 0.0, 3.406]], "atoms_ang": ["Pt 0.000 0.000 0.000", "Al 0.000 0.000 2.554", "Al 0.000 0.000 7.663"]}}, "path_r2SCAN": {"columns": ["strain_percent", "stress_GPa", "energy_meV_per_atom", "volume_change_percent", "strain_along_z_percent", "the_Al–Al_bond_that_stretches_most_ang"], "rows": ["0.0 | 0.0 | 0.0 | 0.0 | 0.0 | 2.949", "1.4 | 0.54 | 0.4 | 0.0 | 0.0 | 2.981", "3.5 | 1.29 | 2.5 | 0.0 | -0.1 | 3.03", "7.0 | 2.2 | 9.1 | 0.0 | -0.6 | 3.129", "8.8 | 2.44 | 13.5 | -0.1 | -1.1 | 3.187", "10.5 | 2.65 | 18.2 | -0.2 | -1.6 | 3.246", "11.8 | 2.75 | 22.1 | -0.3 | -2.1 | 3.293", "12.9 | 2.71 | 25.3 | -0.4 | -2.5 | 3.333", "14.0 | 2.58 | 28.4 | -0.5 | -3.0 | 3.374", "17.5 | 1.54 | 36.5 | -1.1 | -5.1 | 3.515"]}, "tests_of_stability_r2SCAN": {"columns": ["strain_percent", "lowest_phonon", "stiffness_of_the_softest_long_wave_GPa"], "rows": ["7.0 | 1.26 THz at q = (0.5, 0.5, -0.5) | 15.9", "8.8 | 0.43 THz at q = (0.5, 0.5, -0.5) | 11.4", "10.5 | 1.15i THz at q = (0.5, 0.5, -0.5) | 9.6"]}, "path_PBEsol_strain_percent_and_stress_GPa": "0.0 0.0; 1.4 0.51; 3.5 1.22; 7.0 2.04; 8.8 2.27; 10.5 2.44; 12.2 2.51; 13.1 2.44; 14.0 2.32", "path_RPBE_strain_percent_and_stress_GPa": "0.0 0.0; 1.4 0.46; 3.5 1.08; 7.0 1.85; 8.8 2.08; 10.5 2.26; 12.1 2.33; 13.0 2.31; 14.0 2.23; 17.5 1.33", "at_the_highest_stress_r2SCAN": {"space_group": "C2/m (12)", "stresses_xx_yy_zz_yz_xz_xy_GPa_tension_positive": [0.01, 0.0, -0.01, 0.0, 2.75, 0.0], "bonds_in_the_cell_with_their_lengths_unstrained_and_here_ang": ["1 Al–Al: 2.95 to 3.29", "6 Pt–Al: 2.55 to 2.57", "1 Al–Al: 2.95 to 2.94", "2 Pt–Al: 2.55 to 2.54", "2 Al–Al: 2.95 to 2.89", "2 Al–Al: 2.95 to 2.86"], "structure": {"cell_ang": [[1.62, -2.102, 3.336], [1.62, 2.102, 3.336], [-2.029, 0.0, 3.336]], "atoms_ang": ["Pt 0.000 0.000 0.000", "Al 0.384 0.000 2.537", "Al 0.826 0.000 7.471"]}}, "run_times": ["r²SCAN relaxation of the crystal, in VASP (3 atoms): 270 s on 16 vCPUs (AMD EPYC).", "r²SCAN relaxations along the path, in VASP, 2 runs (3 atoms): 1,190 to 1,252 s each on 16 vCPUs (AMD EPYC, Intel Xeon).", "r²SCAN single point at the peak, and a trial of moments, in VASP (3 atoms): 580 s on 16 vCPUs (AMD EPYC).", "r²SCAN phonons and stiffness of the unstrained crystal, in VASP (24 atoms): 1,418 s on 32 vCPUs (AMD EPYC).", "r²SCAN phonons and stiffness of the strained crystal, in VASP, 3 runs (24 atoms): 3,810 to 5,524 s each on 32 vCPUs (AMD EPYC).", "PBEsol relaxation of the crystal, in VASP (3 atoms): 20 s on 16 vCPUs (Intel Xeon).", "PBEsol relaxations along the path, in VASP (3 atoms): 732 s on 16 vCPUs (AMD EPYC).", "RPBE relaxation of the crystal, in VASP (3 atoms): 33 s on 16 vCPUs (AMD EPYC).", "RPBE relaxations along the path, in VASP (3 atoms): 782 s on 16 vCPUs (AMD EPYC)."]}